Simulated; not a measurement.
{"series": "Local modes of O_i–O_i in β-Ga₂O₃, by charge", "what_changes": "the charge", "about": "These values are gathered from the members' own records, and the series may have further members that aren't given here. A pair of members is compared in the methods that have both. The methods disagree on it if two put it in opposite orders, each by more than any stated margin, and it's otherwise too close to tell if one is within that margin. Signs are counted likewise. A percentage is null where the mean size is within the margin. Agreement between methods doesn't show that they're right.", "quantities": [{"quantity": "the harmonic wavenumber of the highest local vibrational mode of the defect's light atoms and their neighbours, in cm⁻¹", "methods_and_checks": ["Plane-wave PAW DFT in VASP, by finite displacements, in cells of 64 to 224 sites. Each method relaxes the defect itself, on one fixed lattice. A mode counts as local only outside the host's phonon bands, so a defect with none may still vibrate faster than one whose mode lies in a gap between them. Another method's value is for the mode that is highest in r²SCAN, though it may not be that method's own highest. It's r²SCAN's value times their ratio, which may be from a smaller cell or fewer k-points. A small v is a vacancy. For modes of heavier atoms, r²SCAN passed a check against 45 measured lines in semiconductors, with none in an oxide. It found no mode for one. Its harmonic values of the rest were 2.0% off on average and 9% at worst, and its changes between defects in one host were 8% off, with the right sign in 269 of the 270 that were over 3%. HSE06 was about 2% off, and PBEsol and RPBE 3 to 4% too low."], "members": [{"member": "-2", "note": "In r²SCAN it lies 27% above the host's phonon bands. The light atom with the largest share is O (49%), which is nearest to O at 1.42 Å and Ga at 1.87 Å.", "r²SCAN": 1028.0, "HSE06": 1124.0, "PBEsol": 1003.0, "RPBE": 983.0}, {"member": "0", "note": "In r²SCAN it lies 21% above the host's phonon bands. The light atom with the largest share is O (42%), which is nearest to O at 1.47 Å and Ga at 1.90 Å.", "r²SCAN": 976.0, "HSE06": 1095.0, "PBEsol": 967.0, "RPBE": 923.0}, {"member": "+2", "note": "In r²SCAN it lies 22% above the host's phonon bands. The light atom with the largest share is O (36%), which is nearest to O at 1.41 Å and O at 1.44 Å.", "r²SCAN": 987.0, "HSE06": 1073.0, "PBEsol": 962.0, "RPBE": 955.0}], "agreement": {"margin": 10.0, "all methods": {"on_each_member's_sign": {"agree": 3, "disagree": 0}, "on_each_pair's_order": {"agree": 2, "disagree": 1}}, "HSE06 against r²SCAN": {"on_each_member's_sign": {"agree": 3, "disagree": 0}, "on_each_pair's_order": {"agree": 2, "disagree": 1}, "mean_difference": 100.0, "mean_absolute_difference_as_percent_of_the_mean_size": 10.1, "mean_absolute_difference_in_changes_between_members_as_percent_of_their_mean_size": 63.5}, "PBEsol against r²SCAN": {"on_each_member's_sign": {"agree": 3, "disagree": 0}, "on_each_pair's_order": {"agree": 2, "disagree": 0, "too_close_to_tell": 1}, "mean_difference": -19.7, "mean_absolute_difference_as_percent_of_the_mean_size": 2.0, "mean_absolute_difference_in_changes_between_members_as_percent_of_their_mean_size": 30.8}, "RPBE against r²SCAN": {"on_each_member's_sign": {"agree": 3, "disagree": 0}, "on_each_pair's_order": {"agree": 3, "disagree": 0}, "mean_difference": -43.3, "mean_absolute_difference_as_percent_of_the_mean_size": 4.3, "mean_absolute_difference_in_changes_between_members_as_percent_of_their_mean_size": 40.4}}}]}